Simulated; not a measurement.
{"material": "Fm-3m Mg₂Ge(111) on P6₃/m AcCl₃(10-10)", "family": "junctions of semiconductors and insulators", "design": {"substrate": "AcCl3", "film": "Mg2Ge", "fit": 1}, "method": "One abrupt interface between two stoichiometric slabs in vacuum, at 0 K, with the film strained to the substrate. Indices are on the axes of each space group's standard setting. Each crystal was relaxed beforehand in r²SCAN+rVV10 in VASP. The learned potential PET-MAD ranked its faces and endings, and with D3 chose the arrangement, and but for magnetic metals and some other magnets set the film's thinning and inner displacements and each slab's far face, which DFT holds as they are. r²SCAN+rVV10 in our DFT code (PAW, 480 eV, dipole correction) relaxed up to 6 Å on each side of the interface, and the same atoms of each slab alone, for up to three pairs of endings. The values are those of the pair with the highest work of separation less the cost of its two cuts, which is the potential's less what the bare slabs gain in DFT. Band edges are those of the unstrained bulk crystals in HSE06, plus any spin–orbit shift from r²SCAN in VASP, lined up by the atoms' potentials in each slab's middle, and followed to the interface along any field there.", "check_against_measurements": {"summary": "The valence offsets were compared with published measurements on 103 pairs, whatever face was measured, and the conduction offsets on 40, many of them derived from measured gaps. They were 0.91 and 0.93 eV off (root mean square). Half of the valence offsets were within 0.38 eV, but 19 missed by over 1 eV, and the worst by 3.9 eV. Sorted afterwards, those with a face that is said to be made neutral by a partly filled plane, or with a warning of a field, did no better than predicting no change, and those with a gap of over 6 eV were about 1.2 eV off. The work and the dipole are unchecked. About a fifth of the library was added after this comparison: most of its magnets, ordered alloys and semimetals, every crystal of over 24 atoms, and those with Pr, Nd or a noble gas.", "properties": {"valence offset": {"bar": "missed, with a mean error in a change of 0.92 eV, against a bar of 0.35 and 1.76 for predicting no change", "least_change_taken_as_resolved": "0.95 eV"}, "conduction offset": {"bar": "missed, with a mean error in a change of 0.70 eV, against a bar of 0.35 and 1.42 for predicting no change", "least_change_taken_as_resolved": "0.95 eV"}}}, "known_limit": "Our DFT code often warns that a k-mesh, which is shifted off Γ, lacks the crystal's symmetry. For 107 bulk crystals with that warning, the HSE06 gaps were within 0.1 eV of VASP's. Its effect on the slabs is untested.", "warnings": ["Nothing tests how far the two crystals would react in time, or whether this interface could be grown. Other faces, endings or oxygen contents can give very different values."], "substrate": {"formula": "AcCl3", "space_group": "P6_3/m", "lattice_lengths_A": [7.61, 7.61, 4.552], "face": "(10-10)", "cells_in_the_ending": 1, "outer_planes_before_relaxing": "Cl, AcCl at 1.5 Å, Cl at 2.0 Å", "on_the_relaxed_bare_face": "each element's outermost atom lies at a depth of 0.0 Å for Cl and 1.7 Å for Ac", "hse06_gap_eV": 6.28, "r2scan_rvv10_gap_without_spin_orbit_coupling_eV": 5.55, "spin_orbit_coupling_included": true, "bare_ionisation_energy_eV": 8.66, "bare_electron_affinity_eV": 2.38}, "film": {"formula": "Mg2Ge", "space_group": "Fm-3m", "lattice_lengths_A": [6.343, 6.343, 6.343], "face": "(111)", "cells_in_the_ending": 1, "outer_planes_before_relaxing": "Mg, Ge at 0.9 Å, Mg at 1.8 Å", "on_the_relaxed_bare_face": "each element's outermost atom lies at a depth of 0.0 Å for Mg and 0.7 Å for Ge", "note": "The lattice lengths are the unstrained crystal's, and the bare levels the strained film's.", "hse06_gap_eV": 0.42, "r2scan_rvv10_gap_without_spin_orbit_coupling_eV": 0.39, "spin_orbit_coupling_included": true, "bare_ionisation_energy_eV": 3.29, "bare_electron_affinity_eV": 2.87}, "fit": "2 cells of Mg₂Ge(111) on 1 of AcCl₃(10-10), with [10-1] along [0001], in 34.6 Å² and 66 atoms; the film is strained by +1.5% and −2.0% in the plane and +0.3% along its normal", "values": {"valence_offset_eV": 4.95, "conduction_offset_eV": -0.9, "work_of_separation_J_per_m2": 0.32, "shortest_distance_across_A": 2.67, "interface_dipole_eV": -0.42, "alignment": "straddling (type I), with the lower conduction edge in Mg₂Ge and the higher valence edge in Mg₂Ge"}, "standard_errors": {}, "definitions": {"valence_offset_eV": "The film's valence edge less the substrate's.", "conduction_offset_eV": "The film's conduction edge less the substrate's.", "work_of_separation_J_per_m2": "The energy to part the interface into two relaxed slabs, with the film still strained.", "shortest_distance_across_A": "The shortest distance between an atom of the substrate and one of the film.", "interface_dipole_eV": "How far joining raises the film's levels against the substrate's, from where a common vacuum level puts them."}, "search": ["the learned potential PET-MAD, with D3's dispersion, relaxed 32 placings, and has a work of separation of 0.62 J/m² for this one", "AcCl₃ ends, before relaxing and in one cell of its face, in Cl, AcCl at 1.5 Å, Cl at 2.0 Å", "Mg₂Ge ends, before relaxing and in one cell of its face, in Mg, Ge at 0.9 Å, Mg at 1.8 Å"], "other_endings": [], "bonding": "shortest distance across 2.67 Å (Mg–Cl, the film's atom first); contacts within 1.17 times their covalent radii and 0.7 Å of both atoms' shortest: Mg–Cl 2.9 per nm² at 2.67 Å, Ge–Ac 2.9 per nm² at 3.68 Å", "structure": {"cell_A": [[4.552, 0.0, 0.0], [0.0, 7.61, 0.0], [0.0, 0.0, 57.6]], "symbols": "Cl Cl Ac Cl Cl Ac Cl Cl Cl Cl Ac Cl Cl Ac Cl Cl Cl Cl Ac Cl Cl Ac Cl Cl Mg Ge Mg Mg Ge Mg Mg Ge Mg Mg Ge Mg Mg Ge Mg Mg Ge Mg Mg Ge Mg Mg Ge Mg Mg Ge Mg Mg Ge Mg Mg Ge Mg Mg Ge Mg Mg Ge Mg Mg Ge Mg", "substrate_atoms": 24, "positions_from_the_learned_potential_A": [[1.14, 4.81, 7.23], [1.14, 1.81, 8.55], [3.42, 3.86, 8.91], [3.42, 6.85, 9.13], [1.14, 4.59, 10.77], [1.13, 0.01, 10.96], [3.42, 2.01, 11.27], [3.41, 6.41, 12.56], [1.14, 1.2, 13.7], [1.14, 5.6, 15.1], [3.41, 0.0, 15.32], [3.41, 3.0, 15.67], [1.14, 0.81, 17.18], [1.14, 3.8, 17.52], [3.41, 5.81, 17.75], [3.41, 2.61, 19.15], [1.14, 5.0, 20.29], [1.14, 1.85, 21.54], [3.41, 3.85, 21.83], [3.41, 6.88, 21.81], [1.14, 4.4, 23.76], [1.14, 7.5, 23.77], [3.42, 1.88, 24.25], [3.42, 6.21, 25.0], [1.14, 2.63, 50.37], [1.14, 0.08, 49.67], [3.42, 1.35, 48.66], [1.14, 0.1, 46.87], [3.42, 1.37, 45.92], [1.15, 2.62, 45.02], [3.42, 1.37, 43.19], [1.14, 2.63, 42.27], [1.15, 0.09, 41.35], [1.14, 2.64, 39.52], [1.14, 0.1, 38.6], [3.42, 1.36, 37.68], [1.14, 0.1, 35.84], [3.42, 1.36, 34.92], [1.15, 2.62, 34.0], [3.42, 1.37, 32.17], [1.14, 2.62, 31.3], [1.14, 0.08, 30.29], [1.15, 2.62, 28.57], [1.15, 0.1, 27.42], [3.42, 1.46, 26.76], [3.42, 6.43, 50.37], [3.42, 3.89, 49.67], [1.15, 5.16, 48.66], [3.42, 3.91, 46.87], [1.14, 5.17, 45.92], [3.42, 6.43, 45.02], [1.14, 5.18, 43.19], [3.42, 6.44, 42.27], [3.42, 3.89, 41.35], [3.42, 6.45, 39.52], [3.42, 3.9, 38.6], [1.15, 5.16, 37.68], [3.42, 3.91, 35.84], [1.14, 5.17, 34.92], [3.42, 6.43, 34.0], [1.14, 5.18, 32.17], [3.42, 6.45, 31.25], [3.42, 3.89, 30.36], [3.42, 6.46, 28.48], [3.42, 3.9, 27.69], [1.14, 5.05, 26.74]], "relaxed_positions_A": [[1.14, 4.81, 7.23], [1.14, 1.81, 8.55], [3.42, 3.86, 8.91], [3.42, 6.85, 9.13], [1.14, 4.59, 10.77], [1.13, 0.01, 10.96], [3.42, 2.01, 11.27], [3.41, 6.41, 12.56], [1.14, 1.2, 13.7], [1.14, 5.6, 15.1], [3.41, 0.0, 15.32], [3.41, 3.0, 15.67], [1.14, 0.81, 17.18], [1.14, 3.8, 17.52], [3.41, 5.81, 17.75], [3.41, 2.61, 19.15], [1.14, 5.0, 20.29], [1.14, 1.81, 21.7], [3.41, 3.83, 21.89], [3.41, 6.83, 22.06], [1.14, 4.51, 23.71], [1.14, 7.52, 24.06], [3.41, 1.95, 24.45], [3.41, 6.19, 25.26], [1.14, 2.69, 50.77], [1.14, 0.14, 50.07], [3.42, 1.41, 49.06], [1.14, 0.17, 47.27], [3.42, 1.43, 46.32], [1.14, 2.69, 45.42], [3.42, 1.43, 43.59], [1.14, 2.69, 42.67], [1.14, 0.15, 41.75], [1.14, 2.7, 39.91], [1.14, 0.16, 38.99], [3.42, 1.42, 38.07], [1.14, 0.16, 36.24], [3.42, 1.43, 35.32], [1.14, 2.69, 34.4], [3.42, 1.43, 32.57], [1.14, 2.67, 31.67], [1.14, 0.15, 30.68], [1.14, 2.68, 28.95], [1.14, 0.2, 27.72], [3.42, 1.56, 27.09], [3.42, 6.49, 50.77], [3.42, 3.95, 50.07], [1.14, 5.22, 49.06], [3.42, 3.97, 47.27], [1.14, 5.23, 46.32], [3.42, 6.49, 45.42], [1.14, 5.24, 43.59], [3.42, 6.5, 42.67], [3.42, 3.95, 41.75], [3.42, 6.51, 39.91], [3.42, 3.96, 38.99], [1.14, 5.22, 38.07], [3.42, 3.97, 36.24], [1.14, 5.23, 35.32], [3.42, 6.49, 34.4], [1.14, 5.24, 32.57], [3.42, 6.52, 31.61], [3.42, 3.95, 30.75], [3.42, 6.57, 28.84], [3.42, 3.98, 28.07], [1.14, 5.15, 27.25]], "largest_force_eV_per_A": 0.057}, "run_times": ["structure search with the learned potential PET-MAD and D3 (66 atoms): 106 s on 16 vCPUs (AMD EPYC).", "r²SCAN+rVV10 potentials and edges of a bulk crystal in our DFT code (8 atoms): 9 s on 16 vCPUs (Intel Xeon).", "HSE06 band edges of a bulk crystal in our DFT code (8 atoms): 82 s on 16 vCPUs (AMD EPYC).", "r²SCAN+rVV10 potentials and edges of a bulk crystal in our DFT code (3 atoms): 4 s on 16 vCPUs (AMD EPYC).", "HSE06 band edges of a bulk crystal in our DFT code (3 atoms): 9 s on 16 vCPUs (AMD EPYC).", "r²SCAN+rVV10 relaxation of a slab in our DFT code, 2 runs (24 to 66 atoms): 79 to 842 s each on 16 vCPUs (Intel Xeon).", "r²SCAN+rVV10 single point of a slab in our DFT code, 2 runs (24 to 66 atoms): 48 to 356 s each on 16 vCPUs (Intel Xeon).", "r²SCAN+rVV10 relaxation of a slab in our DFT code (42 atoms): 62 s on 16 vCPUs (Intel Xeon).", "r²SCAN+rVV10 single point of a slab in our DFT code (42 atoms): 88 s on 16 vCPUs (Intel Xeon)."]}